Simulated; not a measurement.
{"formula": "RaSr2Te3", "space_group": "P-3m1", "property": "effective masses", "method": {"name": "r²SCAN+rVV10 without spin–orbit coupling or phonons, as the bare bands' conductivity masses, averaged over each edge's carriers at 300 K", "program": "The DFT code and BoltzTraP2 26.3.1", "known_error": "In our tests against HSE06 with spin–orbit coupling, r²SCAN's mean masses were 8% off for the electrons of 12 semiconductors and 13% off for the holes of nine, which were mostly too light."}, "notes": ["A carrier's mass is the harmonic mean over directions.", "The distance to the next band is the least at one k-point, among the states within 0.1 eV of the edge.", "Spin–orbit coupling on its heavy atoms can change the masses markedly.", "The remaining notes are on the crystal's structure and ground state.", "Nearly all the compounds of Ra from which the hull is built are copies of like elements' compounds, so a missing competing phase is likelier than usual.", "The gap in r²SCAN+rVV10 is typically 20 to 30% too narrow, by our tests.", "With spin–orbit coupling a gap in r²SCAN+rVV10 is usually too narrow, so it needn't be nearer the real one than the gap without."], "values": {"electron_mass_mₑ": 0.38, "electron_density_of_states_mass_mₑ": 0.95, "effective_density_of_conduction_states_at_300_K_per_cm3": 2.3e+19, "conduction_bottom_at": "M", "distance_to_the_next_conduction_band_eV": 1.31, "hole_mass_mₑ": 0.71, "hole_masses_by_direction_mₑ": {"in the ab plane": 0.74, "along c": 0.66}, "hole_density_of_states_mass_mₑ": 0.86, "effective_density_of_valence_states_at_300_K_per_cm3": 2e+19, "valence_top_at": "Γ", "distance_to_the_next_valence_band_eV": 0.0}, "structure": {"cell": {"a": 4.835, "c": 11.899}, "sites": [["Ra", "1a", 0, 0, 0], ["Sr", "2d", "1/3", "2/3", 0.342], ["Te", "1b", 0, 0, 0.5], ["Te", "2d", "1/3", "2/3", 0.8152]], "relaxed_in": "r²SCAN+rVV10", "starting_structure": "a guess, made by putting other elements into another crystal's structure, with its cell estimated from like compounds, by learned potentials and a fit to DFT's volumes"}, "ground_state": {"method": "r²SCAN+rVV10", "program": "dft", "energy_above_hull_meV_per_atom": 15, "magnetic_order": "none"}, "run_times": {"this_property": ["r²SCAN+rVV10 single point with band energies (6 atoms, 50 k-points, bands at 31 k-points): 11 s on 4 vCPUs (AMD EPYC).", "r²SCAN+rVV10 single point with band energies, 5 runs (6 atoms, 50 k-points): from 15 s (bands at 254 k-points) to 32 s (bands at 320 k-points) on 16 vCPUs, summing to 1.9 min.", "BoltzTraP2, band interpolation and Boltzmann transport (6 atoms, 5 bands, 680 irreducible k-points): 21 s on 4 vCPUs (Intel Xeon).", "Together these used 33 vCPU-minutes."]}}